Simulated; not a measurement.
{"formula": "Sn2Bi2Po5", "space_group": "P-3m1", "property": "plasma frequency and Fermi velocity", "method": {"name": "r²SCAN+rVV10", "program": "The DFT code and BoltzTraP2 26.3.1", "known_error": "In our tests on 28 metals, its plasma frequencies missed the measured ones by 13% in the median and were mostly too high, most of all in the magnets Fe and FeSn, at 1.7 and 2.6 times the measured."}, "notes": ["The remaining notes are on the crystal's structure and ground state.", "Nearly all the compounds of Po from which the hull is built are copies of like elements' compounds, so a missing competing phase is likelier than usual."], "caution": "Some of these results are doubtful; see the notes after them.", "values": {"plasma_frequency_eV": null, "rms_fermi_velocity_1e5_m_per_s": null, "resistivity_times_mean_free_path_1e-16_ohm_m2": null}, "structure": {"cell": {"a": 4.532, "c": 17.963}, "sites": [["Sn", "2d", "1/3", "2/3", 0.1061], ["Bi", "2c", 0, 0, 0.3262], ["Po", "1a", 0, 0, 0], ["Po", "2d", "1/3", "2/3", 0.4243], ["Po", "2d", "1/3", "2/3", 0.7898]], "relaxed_in": "r²SCAN+rVV10", "starting_structure": "a guess, made by putting other elements into another crystal's structure, with its cell estimated from like compounds, by learned potentials and a fit to DFT's volumes"}, "ground_state": {"method": "r²SCAN+rVV10", "program": "dft", "energy_above_hull_meV_per_atom": 6, "magnetic_order": "none"}, "notes_on_the_results": {"notes": ["BoltzTraP2 interpolated the bands from 4297 irreducible k-points. The sums over the Fermi surface are at 300 K, without spin–orbit coupling. The plasma frequency is Drude's, unscreened. All electrons are taken to have one mean free path λ, which isn't calculated. Correlations that make electrons heavier are left out. The figures below failed a check, so they are only a guide, and aren't given as values.", "The plasma frequency is 0.11 eV in the ab plane and 0.13 along c, with a root mean square of 0.12. The root-mean-square velocity is 4.05 × 10⁵ m/s. On their own k-mesh, these sums have 0.001 states per eV and atom at the Fermi level.", "The resistivity times λ is 17000 × 10⁻¹⁶ Ω m² in the ab plane and 13000 along c, with a harmonic mean of 15000. A product of over 999 isn't given as a value, since it is only rough, and the k-mesh's noise can make it far too low.", "With under 0.02 states per eV and atom at the Fermi level the sums are unsure, since the k-meshes may miss or misjudge such small pockets of carriers. The valence and conduction bands overlap by next to nothing, if at all, so the number of carriers depends strongly on the temperature.", "A plasma frequency under 0.2 eV may be mostly the k-mesh's noise.", "The remaining notes are on the crystal's structure and ground state.", "The ground state's bands, in r²SCAN+rVV10, touch or overlap only slightly, and that functional can close a real gap.", "Spin–orbit coupling takes the ground state's density of states at the Fermi level from 0.00 to 0.09 per eV per atom."]}, "run_times": {"this_property": ["r²SCAN+rVV10 single point with band energies, 11 runs (9 atoms, 225 k-points): from 22 s (bands at 36 k-points) to 9.4 min (bands at 1,286 k-points) on 16 vCPUs (Intel Xeon), summing to 27 min.", "BoltzTraP2, band interpolation and Boltzmann transport, 4 runs (9 atoms): from 2 s (3 bands, 36 irreducible k-points) to 11 s (4 bands, 1,286 irreducible k-points) on 4 vCPUs (AMD EPYC), summing to 20 s.", "BoltzTraP2, band interpolation and Boltzmann transport (9 atoms, 4 bands, 4,297 irreducible k-points): 86 s on 32 vCPUs (AMD EPYC).", "Together these used 8.0 vCPU-hours."]}}